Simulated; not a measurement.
{"material": "Pm-3m Cu₃Au(110) on I4/mmm CsAuCl₃(112)", "family": "metals on semiconductors and insulators", "design": {"substrate": "CsAuCl3", "film": "Cu3Au", "fit": 1}, "method": "One abrupt interface between two stoichiometric slabs in vacuum, at 0 K, with the film strained to the substrate. Indices are on the axes of each space group's standard setting. Each crystal was relaxed beforehand in r²SCAN+rVV10 in VASP. The learned potential PET-MAD ranked its faces and endings, and with D3 chose the arrangement, and but for magnetic metals and some other magnets set the film's thinning and inner displacements and each slab's far face, which DFT holds as they are. r²SCAN+rVV10 in our DFT code (PAW, 480 eV, dipole correction) relaxed up to 6 Å on each side of the interface, and the same atoms of each slab alone, for up to three pairs of endings. The values are those of the pair with the highest work of separation less the cost of its two cuts, which is the potential's less what the bare slabs gain in DFT. Band edges are those of the unstrained bulk crystals in HSE06, plus any spin–orbit shift from r²SCAN in VASP, lined up by the atoms' potentials in each slab's middle, and followed to the interface along any field there.", "check_against_measurements": {"summary": "The barriers were compared with published measurements on 249 pairs, whatever face was measured and with a pair's two barriers related by its measured gap, and were 0.45 eV off for electrons and 0.53 for holes (root mean square), with the largest misses on wide gaps. Their differences between two substrates under one metal beat predicting none, though for electrons only narrowly without the gaps of over 5 eV, but those between two metals on one substrate didn't: they were 0.44 eV off against 0.38, though 70% of those measured at 0.2 eV or more had the right sign. The works were compared with those of 62 pairs, mostly from liquid drops on ceramics or glass and then raised by 28% (the median by which the solid metals' calculated surface energies exceed their liquids' measured surface tensions), and were 0.76 J/m² too high on average, most of all on nitrides, SiC and diamond, and their differences were worse than predicting none (1.04 against 0.54 J/m²). The dipole is unchecked. Where two metals' barriers were calculated to differ by 0.65 eV or more, the measured difference was typically a third of that, so a ranking of metals is the calculation's, and may not hold in real contacts. The 25 electron barriers that were calculated at 0.6 eV or less, with 1.5 eV or more for holes, were 0.5 eV too low on average. About a fifth of the library was added after this comparison: most of its magnets, ordered alloys and semimetals, every crystal of over 24 atoms, and those with Pr, Nd or a noble gas. Eleven electron barriers with those metals, seven of them Cr's, were then 0.77 eV off, or 0.43 without Cr on BN, which was 2.2 eV too low. Three more were stopped unfinished.", "properties": {"electron barrier": {"bar": "missed, with an error in a change of substrate of 0.63 eV, against a bar of 0.40 and 1.31 for predicting no change", "least_change_taken_as_resolved": "0.65 eV"}, "hole barrier": {"bar": "missed, with an error in a change of substrate of 0.80 eV, against a bar of 0.40 and 1.71 for predicting no change", "least_change_taken_as_resolved": "0.8 eV"}}, "failed": {"a barrier's change between two metals on one substrate": "an error of 0.44 eV, against a bar of 0.40 and 0.38 for predicting no change", "work of separation": "an error in a change of 1.04 J/m², against a bar of 0.45 and 0.54 for predicting no change"}}, "known_limit": "Against measurements of liquid metals on crystals with a gap, this method's works of separation did worse than predicting no change. They are those of ideal, clean faces, and can be many times the measured ones, above all on diamond, SiC and nitrides. Our DFT code often warns that a k-mesh, which is shifted off Γ, lacks the crystal's symmetry. For 107 bulk crystals with that warning, the HSE06 gaps were within 0.1 eV of VASP's. Its effect on the slabs is untested.", "warnings": ["Nothing tests how far the two crystals would react in time, or whether this interface could be grown. Other faces, endings or oxygen contents can give very different values."], "caution": "Some of these results are doubtful; see the notes after them.", "substrate": {"formula": "CsAuCl3", "space_group": "I4/mmm", "lattice_lengths_A": [7.327, 7.327, 10.779], "face": "(112)", "cells_in_the_ending": 1, "outer_planes_before_relaxing": "Cl₂, Cs₂Au₂Cl₂ at 1.7 Å", "on_the_relaxed_bare_face": "each element's outermost atom lies at a depth of 0.0 Å for Cl, 1.5 Å for Au and 1.7 Å for Cs", "hse06_gap_eV": 0.84, "r2scan_rvv10_gap_without_spin_orbit_coupling_eV": 0.47, "spin_orbit_coupling_included": true, "bare_ionisation_energy_eV": 6.47, "bare_electron_affinity_eV": 5.63}, "film": {"formula": "Cu3Au", "space_group": "Pm-3m", "lattice_lengths_A": [3.726, 3.726, 3.726], "face": "(110)", "cells_in_the_ending": 1, "outer_planes_before_relaxing": "Cu₂, CuAu at 1.3 Å, Cu₂ at 2.6 Å", "on_the_relaxed_bare_face": "each element's outermost atom lies at a depth of 0.0 Å for Cu and 1.1 Å for Au", "note": "The lattice lengths are the unstrained crystal's, and the bare levels the strained film's.", "bare_work_function_eV": 4.51}, "fit": "4 cells of Cu₃Au(110) on 1 of CsAuCl₃(112), with [001] along [11-1], in 77.5 Å² and 140 atoms; the film is strained by +0.3% and −1.7% in the plane and +0.5% along its normal", "values": {"electron_barrier_eV": 0.06, "hole_barrier_eV": 0.78, "work_of_separation_J_per_m2": 1.64, "shortest_distance_across_A": 2.3, "interface_dipole_eV": -1.17}, "standard_errors": {"electron_barrier_eV": 0.2, "hole_barrier_eV": 0.2, "interface_dipole_eV": 0.2}, "definitions": {"electron_barrier_eV": "The substrate's conduction edge less the Fermi level.", "hole_barrier_eV": "The Fermi level less the substrate's valence edge.", "work_of_separation_J_per_m2": "The energy to part the interface into two relaxed slabs, with the film still strained.", "shortest_distance_across_A": "The shortest distance between an atom of the substrate and one of the film.", "interface_dipole_eV": "How far joining raises the film's levels against the substrate's, from where a common vacuum level puts them.", "standard_errors": "Rough allowances for tied endings, a field in a slab, charge in r²SCAN's bands or a semimetal's gap on the k-mesh. They aren't statistical, and leave out the method's own error."}, "search": ["the learned potential PET-MAD, with D3's dispersion, relaxed 32 placings of 2 pairs of endings, and has a work of separation of 1.72 J/m² for this one", "CsAuCl₃ ends, before relaxing and in one cell of its face, in Cl₂, Cs₂Au₂Cl₂ at 1.7 Å", "Cu₃Au ends, before relaxing and in one cell of its face, in Cu₂, CuAu at 1.3 Å, Cu₂ at 2.6 Å"], "other_endings": [], "bonding": "shortest distance across 2.30 Å (Cu–Cl, the film's atom first); contacts within 1.17 times their covalent radii and 0.7 Å of both atoms' shortest: Cu–Cl 11.6 per nm² at 2.30–2.67 Å, Cu–Au 12.9 per nm² at 2.59–2.66 Å", "structure": {"cell_A": [[7.476, 0.0, 0.0], [0.0, 10.361, 0.0], [0.0, 0.0, 48.0]], "symbols": "Cl Cl Cs Cs Au Au Cl Cl Cl Cl Cl Cl Cs Cs Au Au Cl Cl Cl Cl Cl Cl Cs Cs Au Au Cl Cl Cl Cl Cl Cl Cs Cs Au Au Cl Cl Cl Cl Cl Cl Cs Cs Au Au Cl Cl Cl Cl Cl Cl Cs Cs Au Au Cl Cl Cl Cl Cu Au Cu Cu Cu Au Cu Cu Cu Au Cu Cu Cu Au Cu Cu Cu Au Cu Cu Cu Au Cu Cu Cu Au Cu Cu Cu Au Cu Cu Cu Au Cu Cu Cu Au Cu Cu Cu Au Cu Cu Cu Au Cu Cu Cu Au Cu Cu Cu Au Cu Cu Cu Au Cu Cu Cu Au Cu Cu Cu Au Cu Cu Cu Au Cu Cu Cu Au Cu Cu Cu Au Cu Cu", "substrate_atoms": 60, "positions_from_the_learned_potential_A": [[2.5, 10.36, 6.53], [6.34, 5.17, 6.51], [0.66, 2.61, 8.24], [0.66, 7.75, 8.23], [4.56, 5.18, 7.96], [4.32, 10.36, 8.0], [4.38, 7.99, 8.0], [4.38, 2.37, 8.0], [2.78, 5.18, 9.45], [6.05, 0.0, 9.58], [6.42, 5.18, 10.19], [2.25, 10.36, 10.26], [4.33, 7.77, 11.86], [4.33, 2.59, 11.86], [0.59, -0.0, 11.86], [0.59, 5.18, 11.86], [0.59, 2.83, 11.86], [0.59, 7.53, 11.86], [6.4, -0.0, 13.46], [2.22, 5.18, 13.55], [2.55, -0.0, 13.89], [5.85, 5.18, 13.99], [0.44, 2.59, 15.59], [0.44, 7.77, 15.59], [4.18, 5.18, 15.59], [4.18, -0.0, 15.59], [4.18, 8.01, 15.59], [4.18, 2.35, 15.59], [2.51, 5.18, 17.19], [5.81, -0.0, 17.29], [6.14, 5.18, 17.63], [1.96, -0.0, 17.72], [4.03, 7.77, 19.33], [4.03, 2.59, 19.33], [0.3, -0.0, 19.33], [0.3, 5.18, 19.33], [0.3, 2.83, 19.33], [0.3, 7.53, 19.33], [6.1, -0.0, 20.93], [1.93, 5.18, 21.02], [2.26, -0.0, 21.36], [5.55, 5.18, 21.46], [0.21, 2.63, 23.02], [0.22, 7.76, 23.02], [3.95, 5.19, 23.13], [3.93, 0.01, 23.03], [3.92, 7.99, 22.95], [3.91, 2.39, 22.95], [2.25, 5.2, 24.72], [5.72, 0.02, 24.62], [6.16, 5.17, 25.93], [1.96, 10.35, 25.95], [4.07, 7.76, 26.26], [4.01, 2.62, 26.27], [2.25, 10.36, 28.38], [6.06, 5.18, 28.38], [0.43, 2.62, 27.81], [0.39, 7.76, 27.81], [5.46, 0.02, 28.27], [2.8, 5.2, 28.35], [6.03, 0.02, 41.41], [6.04, 7.79, 41.49], [0.43, 6.49, 40.22], [0.43, 9.08, 40.22], [6.03, 7.79, 38.86], [6.04, 0.02, 38.84], [0.43, 9.08, 37.55], [0.43, 6.5, 37.55], [6.04, 0.02, 36.23], [6.04, 7.79, 36.23], [0.43, 6.49, 34.9], [0.43, 9.08, 34.9], [6.04, 7.79, 33.61], [6.04, 0.02, 33.61], [0.42, 9.07, 32.26], [0.44, 6.51, 32.27], [6.11, 0.01, 30.99], [6.0, 7.79, 30.96], [0.44, 6.45, 29.69], [0.4, 9.1, 29.67], [6.03, 5.2, 41.41], [6.04, 2.61, 41.49], [0.43, 1.31, 40.22], [0.43, 3.9, 40.22], [6.03, 2.61, 38.86], [6.04, 5.2, 38.84], [0.43, 3.9, 37.55], [0.43, 1.32, 37.55], [6.04, 5.2, 36.23], [6.04, 2.61, 36.23], [0.43, 1.31, 34.9], [0.43, 3.9, 34.9], [6.04, 2.61, 33.6], [6.04, 5.2, 33.58], [0.43, 3.89, 32.26], [0.42, 1.32, 32.26], [6.09, 5.19, 30.95], [6.0, 2.6, 30.95], [0.41, 1.28, 29.67], [0.44, 3.93, 29.69], [2.29, 0.02, 41.41], [2.3, 7.79, 41.49], [4.17, 6.49, 40.22], [4.17, 9.08, 40.22], [2.29, 7.79, 38.86], [2.3, 0.02, 38.84], [4.17, 9.08, 37.55], [4.17, 6.5, 37.55], [2.3, 0.02, 36.23], [2.3, 7.79, 36.23], [4.17, 6.49, 34.9], [4.17, 9.08, 34.9], [2.29, 7.79, 33.61], [2.29, 0.02, 33.58], [4.17, 9.09, 32.29], [4.16, 6.49, 32.3], [2.24, 0.01, 30.94], [2.33, 7.78, 30.95], [4.2, 6.44, 29.74], [4.14, 9.12, 29.73], [2.29, 5.2, 41.41], [2.3, 2.61, 41.49], [4.17, 1.31, 40.22], [4.17, 3.9, 40.22], [2.29, 2.61, 38.86], [2.3, 5.2, 38.84], [4.17, 3.9, 37.55], [4.17, 1.32, 37.55], [2.3, 5.2, 36.23], [2.3, 2.61, 36.23], [4.17, 1.31, 34.9], [4.17, 3.9, 34.9], [2.29, 2.61, 33.6], [2.3, 5.2, 33.61], [4.17, 3.91, 32.3], [4.17, 1.31, 32.29], [2.22, 5.19, 30.99], [2.33, 2.6, 30.96], [4.14, 1.26, 29.74], [4.19, 3.94, 29.74]], "relaxed_positions_A": [[2.5, 10.36, 6.53], [6.34, 5.17, 6.51], [0.66, 2.61, 8.24], [0.66, 7.75, 8.23], [4.56, 5.18, 7.96], [4.32, 10.36, 8.0], [4.38, 7.99, 8.0], [4.38, 2.37, 8.0], [2.78, 5.18, 9.45], [6.05, 0.0, 9.58], [6.42, 5.18, 10.19], [2.25, 10.36, 10.26], [4.33, 7.77, 11.86], [4.33, 2.59, 11.86], [0.59, 0.0, 11.86], [0.59, 5.18, 11.86], [0.59, 2.83, 11.86], [0.59, 7.53, 11.86], [6.4, 0.0, 13.46], [2.22, 5.18, 13.55], [2.55, 0.0, 13.89], [5.85, 5.18, 13.99], [0.44, 2.59, 15.59], [0.44, 7.77, 15.59], [4.18, 5.18, 15.59], [4.18, 0.0, 15.59], [4.18, 8.01, 15.59], [4.18, 2.35, 15.59], [2.51, 5.18, 17.19], [5.81, 0.0, 17.29], [6.14, 5.18, 17.63], [1.96, 0.0, 17.72], [4.03, 7.77, 19.33], [4.03, 2.59, 19.33], [0.3, 0.0, 19.33], [0.3, 5.18, 19.33], [0.3, 2.83, 19.33], [0.3, 7.53, 19.33], [6.1, 0.0, 20.93], [1.93, 5.18, 21.02], [2.26, 0.0, 21.36], [5.55, 5.18, 21.46], [0.21, 2.63, 23.04], [0.21, 7.75, 23.04], [3.93, 5.19, 23.11], [3.93, 0.01, 23.02], [3.93, 7.97, 22.95], [3.92, 2.41, 22.95], [2.24, 5.19, 24.7], [5.7, 0.01, 24.6], [6.14, 5.18, 25.85], [1.97, 10.36, 25.86], [4.05, 7.76, 26.29], [4.02, 2.62, 26.29], [2.24, 10.36, 28.32], [6.05, 5.18, 28.32], [0.41, 2.61, 27.76], [0.39, 7.77, 27.76], [5.5, 0.02, 28.29], [2.75, 5.2, 28.35], [6.02, 0.01, 41.42], [6.03, 7.78, 41.51], [0.42, 6.49, 40.24], [0.42, 9.08, 40.24], [6.02, 7.78, 38.88], [6.03, 0.01, 38.85], [0.42, 9.07, 37.57], [0.42, 6.5, 37.57], [6.03, 0.01, 36.25], [6.03, 7.78, 36.25], [0.42, 6.49, 34.92], [0.42, 9.08, 34.92], [6.03, 7.78, 33.6], [6.02, 0.01, 33.6], [0.41, 9.06, 32.25], [0.42, 6.5, 32.25], [6.1, 0.01, 30.97], [6.0, 7.79, 30.95], [0.41, 6.47, 29.66], [0.41, 9.09, 29.65], [6.02, 5.19, 41.42], [6.03, 2.6, 41.51], [0.42, 1.31, 40.24], [0.42, 3.9, 40.24], [6.02, 2.6, 38.88], [6.03, 5.19, 38.85], [0.42, 3.89, 37.57], [0.42, 1.31, 37.57], [6.03, 5.19, 36.25], [6.03, 2.6, 36.25], [0.42, 1.31, 34.92], [0.42, 3.9, 34.92], [6.03, 2.61, 33.6], [6.04, 5.19, 33.56], [0.42, 3.88, 32.25], [0.41, 1.32, 32.25], [6.08, 5.19, 30.92], [6.0, 2.59, 30.95], [0.41, 1.29, 29.65], [0.41, 3.91, 29.66], [2.28, 0.01, 41.42], [2.29, 7.78, 41.51], [4.16, 6.49, 40.24], [4.16, 9.08, 40.24], [2.28, 7.78, 38.88], [2.29, 0.01, 38.85], [4.16, 9.07, 37.57], [4.16, 6.5, 37.57], [2.29, 0.01, 36.25], [2.29, 7.78, 36.25], [4.16, 6.49, 34.92], [4.16, 9.08, 34.92], [2.28, 7.79, 33.6], [2.28, 0.01, 33.56], [4.16, 9.09, 32.27], [4.15, 6.48, 32.28], [2.23, 0.01, 30.91], [2.31, 7.78, 30.94], [4.2, 6.46, 29.72], [4.12, 9.11, 29.71], [2.28, 5.19, 41.42], [2.29, 2.6, 41.51], [4.16, 1.31, 40.24], [4.16, 3.9, 40.24], [2.28, 2.6, 38.88], [2.29, 5.19, 38.85], [4.16, 3.89, 37.57], [4.16, 1.31, 37.57], [2.29, 5.19, 36.25], [2.29, 2.6, 36.25], [4.16, 1.31, 34.92], [4.16, 3.9, 34.92], [2.28, 2.6, 33.6], [2.29, 5.19, 33.6], [4.15, 3.91, 32.28], [4.16, 1.29, 32.27], [2.21, 5.19, 30.97], [2.31, 2.61, 30.95], [4.12, 1.27, 29.71], [4.2, 3.93, 29.72]], "largest_force_eV_per_A": 0.014}, "notes_on_the_results": {"warnings": ["The Fermi level has reached r²SCAN's own conduction band, whose carriers hold it back, so the barriers are less sure. The edges are read just behind the relaxed atoms.", "The joined cell has rearranged, moving an atom of Au in CsAuCl₃ by 2.7 Å, and another search could end elsewhere.", "The crystals have begun to react or mix, and the values include that. These atoms have lost at least half of their shortest bonds to their own crystal, and are bonded to the other: 2 Au of CsAuCl₃ (from Cl to Cu) and 4 Cl of CsAuCl₃ (from Au to Cu)."]}, "run_times": ["structure search with the learned potential PET-MAD and D3 (140 atoms): 342 s on 16 vCPUs (AMD EPYC).", "r²SCAN+rVV10 potentials and edges of a bulk crystal in our DFT code (10 atoms): 8 s on 16 vCPUs (AMD EPYC).", "HSE06 band edges of a bulk crystal in our DFT code (10 atoms): 12 s on 16 vCPUs (AMD EPYC).", "r²SCAN+rVV10 relaxation of a slab in our DFT code, 3 runs (60 to 140 atoms): 40 to 460 s each on 16 vCPUs (AMD EPYC).", "r²SCAN+rVV10 single point of a slab in our DFT code, 3 runs (60 to 140 atoms): 52 to 498 s each on 16 vCPUs (AMD EPYC, Intel Xeon)."]}